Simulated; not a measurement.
{"material": "F-43m GaN(110) on P-4m2 AlInP₂(112) [zincblende (110)]", "family": "junctions of semiconductors and insulators", "design": {"substrate": "AlInP2", "film": "GaN F-43m", "fit": 1}, "method": "One abrupt interface between two stoichiometric slabs in vacuum, at 0 K, with the film strained to the substrate. Indices are on the axes of each space group's standard setting. Each crystal was relaxed beforehand in r²SCAN+rVV10 in VASP. The learned potential PET-MAD ranked its faces and endings, and with D3 chose the arrangement, and but for magnetic metals and some other magnets set the film's thinning and inner displacements and each slab's far face, which DFT holds as they are. r²SCAN+rVV10 in our DFT code (PAW, 480 eV, dipole correction) relaxed up to 6 Å on each side of the interface, and the same atoms of each slab alone, for up to three pairs of endings. The values are those of the pair with the highest work of separation less the cost of its two cuts, which is the potential's less what the bare slabs gain in DFT. Band edges are those of the unstrained bulk crystals in HSE06, plus any spin–orbit shift from r²SCAN in VASP, lined up by the atoms' potentials in each slab's middle, and followed to the interface along any field there.", "check_against_measurements": {"summary": "The valence offsets were compared with published measurements on 103 pairs, whatever face was measured, and the conduction offsets on 40, many of them derived from measured gaps. They were 0.91 and 0.93 eV off (root mean square). Half of the valence offsets were within 0.38 eV, but 19 missed by over 1 eV, and the worst by 3.9 eV. Sorted afterwards, those with a face that is said to be made neutral by a partly filled plane, or with a warning of a field, did no better than predicting no change, and those with a gap of over 6 eV were about 1.2 eV off. The work and the dipole are unchecked. About a fifth of the library was added after this comparison: most of its magnets, ordered alloys and semimetals, every crystal of over 24 atoms, and those with Pr, Nd or a noble gas.", "properties": {"valence offset": {"bar": "missed, with a mean error in a change of 0.92 eV, against a bar of 0.35 and 1.76 for predicting no change", "least_change_taken_as_resolved": "0.95 eV"}, "conduction offset": {"bar": "missed, with a mean error in a change of 0.70 eV, against a bar of 0.35 and 1.42 for predicting no change", "least_change_taken_as_resolved": "0.95 eV"}}}, "known_limit": "Our DFT code often warns that a k-mesh, which is shifted off Γ, lacks the crystal's symmetry. For 107 bulk crystals with that warning, the HSE06 gaps were within 0.1 eV of VASP's. Its effect on the slabs is untested.", "warnings": ["AlInP₂ is a small ordered cell, which stands for a crystal whose mixed atoms are usually disordered. Its gap and band edges may differ from a random one's by a few tenths of an eV.", "Nothing tests how far the two crystals would react in time, or whether this interface could be grown. Other faces, endings or oxygen contents can give very different values."], "substrate": {"formula": "AlInP2", "space_group": "P-4m2", "lattice_lengths_A": [4.0, 4.0, 5.688], "face": "(112)", "cells_in_the_ending": 1, "outer_planes_before_relaxing": "AlInP₂, AlInP₂ at 2.1 Å", "on_the_relaxed_bare_face": "each element's outermost atom lies at a depth of 0.0 Å for P, 0.7 Å for In and 0.7 Å for Al", "hse06_gap_eV": 2.19, "r2scan_rvv10_gap_without_spin_orbit_coupling_eV": 1.84, "spin_orbit_coupling_included": true, "bare_ionisation_energy_eV": 5.84, "bare_electron_affinity_eV": 3.65}, "film": {"formula": "GaN", "space_group": "F-43m", "lattice_lengths_A": [4.497, 4.497, 4.497], "face": "(110)", "cells_in_the_ending": 1, "outer_planes_before_relaxing": "GaN, GaN at 1.6 Å", "on_the_relaxed_bare_face": "each element's outermost atom lies at a depth of 0.0 Å for N and 0.2 Å for Ga", "note": "The lattice lengths are the unstrained crystal's, and the bare levels the strained film's.", "hse06_gap_eV": 3.0, "r2scan_rvv10_gap_without_spin_orbit_coupling_eV": 2.14, "spin_orbit_coupling_included": true, "bare_ionisation_energy_eV": 6.69, "bare_electron_affinity_eV": 3.69}, "fit": "3 cells of GaN(110) on 1 of AlInP₂(112), with [1-1-2] along [1-10], in 45.4 Å² and 108 atoms; the film is strained by +3.0% and +2.7% in the plane and −1.2% along its normal", "values": {"valence_offset_eV": -1.26, "conduction_offset_eV": -0.44, "work_of_separation_J_per_m2": 1.69, "shortest_distance_across_A": 1.8, "interface_dipole_eV": -0.4, "alignment": "staggered (type II), with the lower conduction edge in GaN and the higher valence edge in AlInP₂"}, "standard_errors": {}, "definitions": {"valence_offset_eV": "The film's valence edge less the substrate's.", "conduction_offset_eV": "The film's conduction edge less the substrate's.", "work_of_separation_J_per_m2": "The energy to part the interface into two relaxed slabs, with the film still strained.", "shortest_distance_across_A": "The shortest distance between an atom of the substrate and one of the film.", "interface_dipole_eV": "How far joining raises the film's levels against the substrate's, from where a common vacuum level puts them."}, "search": ["the learned potential PET-MAD, with D3's dispersion, relaxed 32 placings, and has a work of separation of 1.64 J/m² for this one", "AlInP₂ ends, before relaxing and in one cell of its face, in AlInP₂, AlInP₂ at 2.1 Å", "GaN ends, before relaxing and in one cell of its face, in GaN, GaN at 1.6 Å", "AlInP₂'s indices are on its ordered cell's axes, and its (112) is the (110) face of its parent zincblende"], "other_endings": [], "bonding": "shortest distance across 1.80 Å (N–P, the film's atom first); contacts within 1.17 times their covalent radii and 0.7 Å of both atoms' shortest: N–P 2.2 per nm² at 1.80 Å, N–Al 2.2 per nm² at 1.86 Å, N–In 2.2 per nm² at 2.31 Å, Ga–P 2.2 per nm² at 2.33 Å, Ga–In 2.2 per nm² at 2.64 Å", "structure": {"cell_A": [[5.656, 0.0, 0.0], [0.0, 8.022, 0.0], [0.0, 0.0, 50.4]], "symbols": "P In Al P P In Al P P In Al P P In Al P P In Al P P In Al P P In Al P P In Al P P In Al P Ga N Ga N Ga N Ga N Ga N Ga N Ga N Ga N Ga N Ga N Ga N Ga N Ga N Ga N Ga N Ga N Ga N Ga N Ga N Ga N Ga N Ga N Ga N Ga N Ga N Ga N Ga N Ga N Ga N Ga N Ga N Ga N Ga N Ga N Ga N Ga N", "substrate_atoms": 36, "positions_from_the_learned_potential_A": [[4.18, 5.84, 7.58], [5.26, 7.99, 8.26], [5.23, 3.91, 8.3], [3.98, 2.04, 7.74], [1.39, 3.85, 9.78], [2.83, 5.94, 9.76], [2.82, 1.95, 9.8], [1.42, 0.02, 9.97], [4.22, 1.86, 11.76], [5.63, 3.96, 11.9], [5.64, 7.96, 11.89], [4.2, 6.05, 11.93], [1.41, 7.88, 13.78], [2.83, 1.95, 13.87], [2.83, 5.96, 13.87], [1.41, 4.05, 13.96], [4.24, 5.88, 15.79], [5.66, 7.98, 15.88], [-0.0, 3.97, 15.88], [4.24, 2.05, 15.97], [1.41, 3.89, 17.79], [2.83, 5.98, 17.88], [2.83, 1.97, 17.88], [1.41, 0.06, 17.97], [4.24, 1.92, 19.83], [0.07, 3.97, 19.93], [5.6, 7.99, 19.86], [4.27, 6.03, 19.93], [1.5, 7.89, 21.62], [2.77, 2.0, 21.91], [2.85, 6.01, 21.82], [1.34, 4.12, 22.12], [4.39, 6.25, 23.59], [0.78, 7.79, 24.01], [5.22, 4.1, 23.94], [3.37, 2.53, 24.34], [4.63, 4.74, 42.61], [2.99, 3.89, 42.82], [1.97, 4.61, 41.33], [0.13, 3.91, 41.3], [4.81, 4.6, 39.69], [4.83, 6.6, 39.72], [1.99, 4.6, 38.15], [0.12, 3.92, 38.15], [4.82, 4.6, 36.58], [4.84, 6.59, 36.58], [0.1, 1.92, 35.01], [0.12, 3.92, 35.01], [4.82, 4.6, 33.44], [2.95, 3.92, 33.44], [1.99, 4.6, 31.87], [0.12, 3.92, 31.87], [4.82, 4.6, 30.3], [4.83, 6.59, 30.29], [2.0, 4.61, 28.76], [0.14, 3.92, 28.72], [4.86, 4.59, 27.14], [4.77, 6.61, 27.12], [2.05, 4.53, 25.64], [0.26, 3.81, 25.63], [2.75, 2.06, 42.61], [1.1, 1.22, 42.82], [0.09, 1.94, 41.33], [3.9, 1.24, 41.3], [2.92, 1.93, 39.69], [2.94, 3.92, 39.72], [0.1, 1.92, 38.15], [3.89, 1.24, 38.15], [2.93, 1.92, 36.58], [2.95, 3.92, 36.58], [3.88, 7.27, 35.01], [3.89, 1.24, 35.01], [2.93, 1.92, 33.44], [1.07, 1.24, 33.44], [0.1, 1.92, 31.87], [3.89, 1.24, 31.87], [2.93, 1.92, 30.32], [2.96, 3.91, 30.31], [0.11, 1.93, 28.76], [3.9, 1.23, 28.74], [2.92, 1.94, 27.23], [3.01, 3.92, 27.21], [0.22, 1.8, 25.6], [3.86, 1.37, 25.59], [0.86, 7.41, 42.61], [4.87, 6.57, 42.82], [3.86, 7.29, 41.33], [2.02, 6.58, 41.3], [1.04, 7.28, 39.69], [1.06, 1.25, 39.72], [3.88, 7.27, 38.15], [2.01, 6.59, 38.15], [1.05, 7.27, 36.58], [1.07, 1.24, 36.58], [1.99, 4.6, 35.01], [2.01, 6.59, 35.01], [1.05, 7.27, 33.44], [4.84, 6.59, 33.44], [3.88, 7.27, 31.87], [2.01, 6.59, 31.87], [1.04, 7.27, 30.32], [1.07, 1.24, 30.31], [3.85, 7.27, 28.74], [1.99, 6.58, 28.74], [1.0, 7.24, 27.19], [1.09, 1.2, 27.24], [3.69, 7.24, 25.58], [1.89, 6.53, 25.6]], "relaxed_positions_A": [[4.18, 5.84, 7.58], [5.26, 7.99, 8.26], [5.23, 3.91, 8.3], [3.98, 2.04, 7.74], [1.39, 3.85, 9.78], [2.83, 5.94, 9.76], [2.82, 1.95, 9.8], [1.42, 0.02, 9.97], [4.22, 1.86, 11.76], [5.63, 3.96, 11.9], [5.64, 7.96, 11.89], [4.2, 6.05, 11.93], [1.41, 7.88, 13.78], [2.83, 1.95, 13.87], [2.83, 5.96, 13.87], [1.41, 4.05, 13.96], [4.24, 5.88, 15.79], [5.66, 7.98, 15.88], [0.0, 3.97, 15.88], [4.24, 2.05, 15.97], [1.41, 3.89, 17.79], [2.83, 5.98, 17.88], [2.83, 1.97, 17.88], [1.41, 0.06, 17.97], [4.24, 1.92, 19.84], [0.07, 3.97, 19.93], [5.6, 7.99, 19.86], [4.27, 6.02, 19.93], [1.5, 7.89, 21.63], [2.75, 2.01, 21.9], [2.86, 6.02, 21.81], [1.34, 4.13, 22.14], [4.39, 6.25, 23.61], [0.78, 7.78, 24.02], [5.21, 4.08, 23.94], [3.34, 2.52, 24.33], [4.62, 4.74, 42.62], [2.98, 3.89, 42.83], [1.97, 4.61, 41.35], [0.13, 3.91, 41.31], [4.8, 4.6, 39.7], [4.82, 6.6, 39.73], [1.98, 4.6, 38.16], [0.12, 3.92, 38.16], [4.81, 4.6, 36.59], [4.83, 6.59, 36.59], [0.1, 1.93, 35.02], [0.12, 3.92, 35.02], [4.81, 4.6, 33.45], [2.94, 3.92, 33.45], [1.98, 4.6, 31.88], [0.12, 3.92, 31.88], [4.82, 4.6, 30.31], [4.82, 6.59, 30.3], [2.0, 4.61, 28.76], [0.13, 3.93, 28.74], [4.85, 4.59, 27.14], [4.77, 6.61, 27.13], [2.05, 4.52, 25.63], [0.25, 3.8, 25.65], [2.74, 2.06, 42.62], [1.1, 1.22, 42.83], [0.08, 1.94, 41.35], [3.9, 1.24, 41.31], [2.92, 1.93, 39.7], [2.94, 3.92, 39.73], [0.1, 1.93, 38.16], [3.89, 1.24, 38.16], [2.93, 1.93, 36.59], [2.94, 3.92, 36.59], [3.87, 7.27, 35.02], [3.89, 1.24, 35.02], [2.93, 1.93, 33.45], [1.06, 1.24, 33.45], [0.1, 1.93, 31.88], [3.89, 1.24, 31.88], [2.93, 1.92, 30.32], [2.95, 3.91, 30.32], [0.1, 1.93, 28.77], [3.9, 1.24, 28.76], [2.92, 1.95, 27.24], [3.0, 3.92, 27.22], [0.21, 1.78, 25.61], [3.85, 1.36, 25.61], [0.85, 7.41, 42.62], [4.87, 6.57, 42.83], [3.85, 7.29, 41.35], [2.01, 6.58, 41.31], [1.03, 7.28, 39.7], [1.05, 1.25, 39.73], [3.87, 7.27, 38.16], [2.0, 6.59, 38.16], [1.04, 7.27, 36.59], [1.06, 1.24, 36.59], [1.98, 4.6, 35.02], [2.0, 6.59, 35.02], [1.04, 7.27, 33.45], [4.83, 6.59, 33.45], [3.87, 7.27, 31.88], [2.0, 6.59, 31.88], [1.03, 7.28, 30.32], [1.06, 1.24, 30.33], [3.85, 7.27, 28.74], [1.98, 6.58, 28.76], [0.99, 7.24, 27.19], [1.09, 1.21, 27.26], [3.68, 7.25, 25.59], [1.88, 6.53, 25.61]], "largest_force_eV_per_A": 0.046}, "run_times": ["structure search with the learned potential PET-MAD and D3 (108 atoms): 334 s on 16 vCPUs (AMD EPYC).", "r²SCAN+rVV10 potentials and edges of a bulk crystal in our DFT code, 2 runs (2 to 4 atoms): 5 to 6 s each on 16 vCPUs (AMD EPYC).", "HSE06 band edges of a bulk crystal in our DFT code, 2 runs (2 to 4 atoms): 4 to 7 s each on 16 vCPUs (AMD EPYC).", "r²SCAN+rVV10 relaxation of a slab in our DFT code, 3 runs (36 to 108 atoms): 34 to 240 s each on 16 vCPUs (AMD EPYC).", "r²SCAN+rVV10 single point of a slab in our DFT code, 3 runs (36 to 108 atoms): 25 to 98 s each on 16 vCPUs (AMD EPYC)."]}